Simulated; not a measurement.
{"formula": "Ra2ScPaO6", "space_group": "Fm-3m", "property": "Bader charges", "method": {"name": "r²SCAN, with Bader's analysis of the density", "program": "our DFT code", "known_error": "In our tests on over 100 crystals, our DFT code's and VASP's mean charges of an element differed by 0.01 e in the median, and by about 0.3 e at most, in perchlorates, where our DFT code's match a calculation with all the electrons."}, "notes": ["A Bader charge is not an oxidation state: in a salt it's usually smaller, and in an alloy it also counts how the atoms share the space.", "Our own script averages the atoms' charges, and gives any maximum of the density on a bond between two like atoms of a non-metal or metalloid to those atoms.", "The values leave out spin–orbit coupling.", "The remaining notes are on the crystal's structure and ground state.", "Nearly all the compounds of Ra from which the hull is built are copies of like elements' compounds, so a missing competing phase is likelier than usual.", "Few compounds of Pa have been made, so a missing competing phase is likelier than usual.", "Where empty 5f levels set the gap, that in r²SCAN can be far narrower than a hybrid functional's, and we haven't tested it against measurement.", "With spin–orbit coupling a gap in r²SCAN is usually too narrow, so it needn't be nearer the real one than the gap without."], "values": {"mean_charges_e": {"Ra": 1.61, "Sc": 2.11, "Pa": 2.86, "O": -1.37}, "mean_basin_volumes_Å3": {"Ra": 25.9, "Sc": 8.5, "Pa": 15.1, "O": 14.3}}, "structure": {"cell": {"a": 8.638}, "sites": [["Ra", "8c", 0.25, 0.25, 0.25], ["Sc", "4a", 0, 0, 0], ["Pa", "4b", 0.5, 0.5, 0.5], ["O", "24e", 0.2473, 0, 0]], "relaxed_in": "r²SCAN", "starting_structure": "a guess, made by putting other elements into another crystal's structure, with its cell estimated from like compounds, by learned potentials and a fit to DFT's volumes"}, "ground_state": {"method": "r²SCAN", "program": "our DFT code", "energy_above_hull_meV_per_atom": 0, "magnetic_order": "none"}, "run_times": {"this_property": ["Our DFT code, r²SCAN single point with Bader charges (10 atoms, 6×6×6 k-mesh): 12 s on 4 vCPUs (Intel Xeon)."]}}